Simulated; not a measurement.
{"series": "O replaced by 2 F (2/3 for each (1×1) cell), on bare (110) faces of the class: oxide", "what_changes": "the material, and with it the slab's cell and thickness", "about": "These values are gathered from the members' own records, and the series may have further members that aren't given here. A pair of members is compared in the methods that have both. The methods disagree on it if two put it in opposite orders, each by more than any stated margin, and it's otherwise too close to tell if one is within that margin. Signs are counted likewise. A percentage is null where the mean size is within the margin. Agreement between methods doesn't show that they're right.", "quantities": [{"quantity": "the mean energy of O(surface) + 2 HF(g) → 2 F(surface) + H₂O(g), in eV", "methods_and_checks": ["r²SCAN+rVV10, on the lowest structures that a search on learned potentials and DFT's relaxations found. A mean or a change counts from the starting surface. RPBE, rev-vdW-DF2 and HSE06 are single points on the r²SCAN+rVV10 structures and lattice, and of those only rev-vdW-DF2 has dispersion. The cell keeps the untreated lattice, so a modified layer can be strained. Energies have no zero-point, thermal or spin–orbit terms, and none is a barrier. These values haven't been checked against measurements."], "members": [{"member": "bare rutile GeO₂(110), at 3.7 per nm²", "note": "The added atoms lie on the surface, and break none of its back bonds.", "r²SCAN+rVV10": -1.46, "RPBE": -0.77, "rev-vdW-DF2": -1.12, "HSE06": -1.15}, {"member": "bare rutile SnO₂(110), at 3.1 per nm²", "note": "The added atoms lie on the surface, and break none of its back bonds.", "r²SCAN+rVV10": -2.03, "RPBE": -1.35, "rev-vdW-DF2": -1.64, "HSE06": -1.74}, {"member": "bare rutile TiO₂(110), at 3.5 per nm²", "note": "The added atoms lie on the surface, and break none of its back bonds.", "r²SCAN+rVV10": -1.76, "RPBE": -1.18, "rev-vdW-DF2": -1.52, "HSE06": -1.48}], "agreement": {"margin": 0.03, "all methods": {"on_each_member's_sign": {"agree": 3, "disagree": 0}, "on_each_pair's_order": {"agree": 3, "disagree": 0}}, "RPBE against r²SCAN+rVV10": {"on_each_member's_sign": {"agree": 3, "disagree": 0}, "on_each_pair's_order": {"agree": 3, "disagree": 0}, "mean_difference": 0.65, "mean_absolute_difference_as_percent_of_the_mean_size": 37.1, "mean_absolute_difference_in_changes_between_members_as_percent_of_their_mean_size": 19.3}, "rev-vdW-DF2 against r²SCAN+rVV10": {"on_each_member's_sign": {"agree": 3, "disagree": 0}, "on_each_pair's_order": {"agree": 3, "disagree": 0}, "mean_difference": 0.323, "mean_absolute_difference_as_percent_of_the_mean_size": 18.5, "mean_absolute_difference_in_changes_between_members_as_percent_of_their_mean_size": 26.3}, "HSE06 against r²SCAN+rVV10": {"on_each_member's_sign": {"agree": 3, "disagree": 0}, "on_each_pair's_order": {"agree": 3, "disagree": 0}, "mean_difference": 0.293, "mean_absolute_difference_as_percent_of_the_mean_size": 16.8, "mean_absolute_difference_in_changes_between_members_as_percent_of_their_mean_size": 5.3}}}, {"quantity": "the rise of the vacuum level over the slab's inside, in eV", "methods_and_checks": ["r²SCAN+rVV10, on the lowest structures that a search on learned potentials and DFT's relaxations found. A mean or a change counts from the starting surface. RPBE, rev-vdW-DF2 and HSE06 are single points on the r²SCAN+rVV10 structures and lattice, and of those only rev-vdW-DF2 has dispersion. The cell keeps the untreated lattice, so a modified layer can be strained. Energies have no zero-point, thermal or spin–orbit terms, and none is a barrier. These values haven't been checked against measurements."], "members": [{"member": "bare rutile GeO₂(110), at 3.7 per nm²", "r²SCAN+rVV10": 0.96, "RPBE": 0.98, "rev-vdW-DF2": 0.95, "HSE06": 1.01}, {"member": "bare rutile SnO₂(110), at 3.1 per nm²", "r²SCAN+rVV10": 1.12, "RPBE": 1.16, "rev-vdW-DF2": 1.13, "HSE06": 1.15}, {"member": "bare rutile TiO₂(110), at 3.5 per nm²", "r²SCAN+rVV10": 1.19, "RPBE": 1.18, "rev-vdW-DF2": 1.13, "HSE06": 1.26}], "agreement": {"margin": 0.03, "all methods": {"on_each_member's_sign": {"agree": 3, "disagree": 0}, "on_each_pair's_order": {"agree": 2, "disagree": 0, "too_close_to_tell": 1}}, "RPBE against r²SCAN+rVV10": {"on_each_member's_sign": {"agree": 3, "disagree": 0}, "on_each_pair's_order": {"agree": 2, "disagree": 0, "too_close_to_tell": 1}, "mean_difference": 0.0167, "mean_absolute_difference_as_percent_of_the_mean_size": 2.1, "mean_absolute_difference_in_changes_between_members_as_percent_of_their_mean_size": 21.7}, "rev-vdW-DF2 against r²SCAN+rVV10": {"on_each_member's_sign": {"agree": 3, "disagree": 0}, "on_each_pair's_order": {"agree": 2, "disagree": 0, "too_close_to_tell": 1}, "mean_difference": -0.02, "mean_absolute_difference_as_percent_of_the_mean_size": 2.4, "mean_absolute_difference_in_changes_between_members_as_percent_of_their_mean_size": 30.4}, "HSE06 against r²SCAN+rVV10": {"on_each_member's_sign": {"agree": 3, "disagree": 0}, "on_each_pair's_order": {"agree": 3, "disagree": 0}, "mean_difference": 0.05, "mean_absolute_difference_as_percent_of_the_mean_size": 4.6, "mean_absolute_difference_in_changes_between_members_as_percent_of_their_mean_size": 17.4}}}]}